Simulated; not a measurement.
{"material": "I-42m Zr₃GeO₈(001) on Cmc2₁ Si₂N₂O(110)", "family": "junctions of semiconductors and insulators", "design": {"substrate": "Si2N2O", "film": "Zr3GeO8", "fit": 1}, "method": "One abrupt interface between two stoichiometric slabs in vacuum, at 0 K, with the film strained to the substrate. Indices are on the axes of each space group's standard setting. Each crystal was relaxed beforehand in r²SCAN+rVV10 in VASP. The learned potential PET-MAD ranked its faces and endings, and with D3 chose the arrangement, and but for magnetic metals and some other magnets set the film's thinning and inner displacements and each slab's far face, which DFT holds as they are. r²SCAN+rVV10 in our DFT code (PAW, 480 eV, dipole correction) relaxed up to 6 Å on each side of the interface, and the same atoms of each slab alone, for up to three pairs of endings. The values are those of the pair with the highest work of separation less the cost of its two cuts, which is the potential's less what the bare slabs gain in DFT. Band edges are those of the unstrained bulk crystals in HSE06, plus any spin–orbit shift from r²SCAN in VASP, lined up by the atoms' potentials in each slab's middle, and followed to the interface along any field there.", "check_against_measurements": {"summary": "The valence offsets were compared with published measurements on 103 pairs, whatever face was measured, and the conduction offsets on 40, many of them derived from measured gaps. They were 0.91 and 0.93 eV off (root mean square). Half of the valence offsets were within 0.38 eV, but 19 missed by over 1 eV, and the worst by 3.9 eV. Sorted afterwards, those with a face that is said to be made neutral by a partly filled plane, or with a warning of a field, did no better than predicting no change, and those with a gap of over 6 eV were about 1.2 eV off. The work and the dipole are unchecked. About a fifth of the library was added after this comparison: most of its magnets, ordered alloys and semimetals, every crystal of over 24 atoms, and those with Pr, Nd or a noble gas.", "properties": {"valence offset": {"bar": "missed, with a mean error in a change of 0.92 eV, against a bar of 0.35 and 1.76 for predicting no change", "least_change_taken_as_resolved": "0.95 eV"}, "conduction offset": {"bar": "missed, with a mean error in a change of 0.70 eV, against a bar of 0.35 and 1.42 for predicting no change", "least_change_taken_as_resolved": "0.95 eV"}}}, "known_limit": "Our DFT code often warns that a k-mesh, which is shifted off Γ, lacks the crystal's symmetry. For 107 bulk crystals with that warning, the HSE06 gaps were within 0.1 eV of VASP's. Its effect on the slabs is untested.", "warnings": ["Nothing tests how far the two crystals would react in time, or whether this interface could be grown. Other faces, endings or oxygen contents can give very different values."], "substrate": {"formula": "Si2N2O", "space_group": "Cmc2_1", "lattice_lengths_A": [8.874, 5.489, 4.849], "face": "(110)", "cells_in_the_ending": 1, "outer_planes_before_relaxing": "SiN, O at 0.6 Å, N at 1.2 Å, Si₂ at 1.6 Å", "on_the_relaxed_bare_face": "each element's outermost atom lies at a depth of 0.0 Å for N, 0.4 Å for Si and 0.5 Å for O", "hse06_gap_eV": 6.65, "r2scan_rvv10_gap_without_spin_orbit_coupling_eV": 5.54, "spin_orbit_coupling_included": false, "bare_ionisation_energy_eV": 7.83, "bare_electron_affinity_eV": 1.18}, "film": {"formula": "Zr3GeO8", "space_group": "I-42m", "lattice_lengths_A": [5.009, 5.009, 10.454], "face": "(001)", "cells_in_the_ending": 1, "outer_planes_before_relaxing": "O₂, ZrGe at 0.9 Å, O₂ at 1.9 Å, O₂ at 2.6 Å", "on_the_relaxed_bare_face": "each element's outermost atom lies at a depth of 0.0 Å for O, 0.7 Å for Ge and 0.9 Å for Zr", "note": "The lattice lengths are the unstrained crystal's, and the bare levels the strained film's.", "hse06_gap_eV": 5.72, "r2scan_rvv10_gap_without_spin_orbit_coupling_eV": 4.58, "spin_orbit_coupling_included": true, "bare_ionisation_energy_eV": 8.64, "bare_electron_affinity_eV": 2.92}, "fit": "1 cell of Zr₃GeO₈(001) on 1 of Si₂N₂O(110), with [100] along [001], in 25.3 Å² and 88 atoms; the film is strained by +4.2% and −3.2% in the plane and +0.3% along its normal", "values": {"valence_offset_eV": -1.35, "conduction_offset_eV": -2.28, "work_of_separation_J_per_m2": 2.69, "shortest_distance_across_A": 1.66, "interface_dipole_eV": -0.54, "alignment": "staggered (type II), with the lower conduction edge in Zr₃GeO₈ and the higher valence edge in Si₂N₂O"}, "standard_errors": {"work_of_separation_J_per_m2": 0.04, "valence_offset_eV": 0.07, "conduction_offset_eV": 0.07, "interface_dipole_eV": 0.02}, "definitions": {"valence_offset_eV": "The film's valence edge less the substrate's.", "conduction_offset_eV": "The film's conduction edge less the substrate's.", "work_of_separation_J_per_m2": "The energy to part the interface into two relaxed slabs, with the film still strained.", "shortest_distance_across_A": "The shortest distance between an atom of the substrate and one of the film.", "interface_dipole_eV": "How far joining raises the film's levels against the substrate's, from where a common vacuum level puts them.", "standard_errors": "Rough allowances for tied endings, a field in a slab, charge in r²SCAN's bands or a semimetal's gap on the k-mesh. They aren't statistical, and leave out the method's own error."}, "search": ["the learned potential PET-MAD, with D3's dispersion, relaxed 32 placings of 2 pairs of endings, and has a work of separation of 2.76 J/m² for this one", "Si₂N₂O ends, before relaxing and in one cell of its face, in SiN, O at 0.6 Å, N at 1.2 Å, Si₂ at 1.6 Å", "Zr₃GeO₈ ends, before relaxing and in one cell of its face, in O₂, ZrGe at 0.9 Å, O₂ at 1.9 Å, O₂ at 2.6 Å"], "other_endings": ["in the same DFT with Zr₃GeO₈ ending in O₂, Zr₂ at 1.0 Å, O₂ at 1.9 Å, O₂ at 2.6 Å, which ranks 0.10 J/m² behind: valence offset −1.49 eV, conduction offset −2.43 eV, dipole −0.57 eV and work of separation 2.61 J/m², with a bare ionisation energy of 8.75 eV for Zr₃GeO₈ and O–Si nearest across (its joined cell's furthest atom, of O, moved 0.74 Å)", "another pair of endings ties with the first, in this ranking or in the potential's alone, so its values could have come first"], "bonding": "shortest distance across 1.66 Å (O–Si, the film's atom first); contacts within 1.17 times their covalent radii and 0.7 Å of both atoms' shortest: O–Si 4.0 per nm² at 1.66 Å, Zr–N 4.0 per nm² at 2.23 Å", "structure": {"cell_A": [[4.849, 0.0, 0.0], [0.0, 5.217, 0.0], [0.0, 0.0, 51.84]], "symbols": "N Si O N Si Si N O Si N N Si O N Si Si N O Si N N Si O N Si Si N O Si N N Si O N Si Si N O Si N O O Zr Zr O O O O Zr Ge O O O O Zr Zr O O O O Zr Ge O O O O Zr Zr O O O O Zr Ge O O O O Zr Zr O O O O Zr Ge O O", "substrate_atoms": 40, "positions_from_the_learned_potential_A": [[0.73, 2.26, 6.62], [2.23, 2.62, 7.03], [2.81, 4.1, 7.14], [3.18, 1.46, 7.78], [0.03, 1.68, 8.02], [2.43, 0.01, 8.3], [0.75, 0.19, 8.59], [0.22, 2.77, 9.25], [4.85, 4.31, 9.7], [3.17, 4.71, 9.76], [0.75, 4.51, 11.24], [2.42, 4.88, 11.31], [2.68, 1.17, 11.84], [3.17, 3.77, 12.4], [4.85, 4.01, 12.71], [2.42, 2.33, 12.95], [0.75, 2.56, 13.27], [0.25, 5.16, 13.83], [4.85, 1.45, 14.36], [3.17, 1.84, 14.43], [0.75, 1.61, 15.9], [2.42, 1.99, 15.97], [2.68, 3.5, 16.5], [3.17, 0.89, 17.06], [4.85, 1.12, 17.38], [2.42, 4.66, 17.62], [0.75, 4.89, 17.93], [0.25, 2.27, 18.49], [4.85, 3.79, 19.03], [3.18, 4.18, 19.09], [0.76, 3.91, 20.56], [2.44, 4.27, 20.66], [2.73, 0.52, 21.28], [3.19, 3.12, 21.68], [0.0, 3.34, 22.0], [2.46, 1.72, 22.37], [0.76, 1.9, 22.53], [0.24, 4.48, 23.13], [4.79, 0.79, 23.55], [3.24, 1.34, 23.84], [4.83, 3.01, 45.22], [2.54, 0.6, 45.22], [1.26, 1.8, 44.2], [3.69, 4.41, 44.34], [0.27, 0.21, 43.38], [2.26, 3.4, 43.38], [4.78, 2.87, 42.54], [2.59, 0.74, 42.54], [1.26, 4.41, 41.66], [3.69, 1.8, 41.64], [2.61, 2.89, 40.74], [4.77, 0.72, 40.74], [2.23, 0.19, 39.98], [0.29, 3.42, 39.98], [3.69, 4.41, 38.95], [1.26, 1.8, 39.12], [2.71, 2.8, 38.08], [4.66, 0.82, 38.08], [2.35, 0.25, 37.34], [0.17, 3.36, 37.34], [3.69, 1.8, 36.41], [1.26, 4.41, 36.41], [0.2, 0.27, 35.48], [2.32, 3.33, 35.48], [4.66, 2.8, 34.74], [2.72, 0.81, 34.74], [1.26, 1.8, 33.7], [3.69, 4.41, 33.87], [0.29, 0.19, 32.84], [2.24, 3.43, 32.84], [4.77, 2.86, 32.09], [2.6, 0.75, 32.09], [1.26, 4.41, 31.17], [3.69, 1.8, 31.17], [2.56, 2.85, 30.28], [4.77, 0.77, 30.21], [2.25, 0.2, 29.48], [0.27, 3.5, 29.43], [3.79, 4.66, 28.4], [1.35, 1.89, 28.69], [2.59, 3.1, 27.61], [4.65, 1.15, 27.62], [2.38, 0.55, 26.86], [4.84, 3.77, 26.57], [3.52, 2.16, 25.92], [1.35, 4.68, 25.9], [0.51, 0.86, 25.1], [2.34, 3.58, 25.03]], "relaxed_positions_A": [[0.73, 2.26, 6.62], [2.23, 2.62, 7.03], [2.81, 4.1, 7.14], [3.18, 1.46, 7.78], [0.03, 1.68, 8.02], [2.43, 0.01, 8.3], [0.75, 0.19, 8.59], [0.22, 2.77, 9.25], [4.85, 4.31, 9.7], [3.17, 4.71, 9.76], [0.75, 4.51, 11.24], [2.42, 4.88, 11.31], [2.68, 1.17, 11.84], [3.17, 3.77, 12.4], [4.85, 4.01, 12.71], [2.42, 2.33, 12.95], [0.75, 2.56, 13.27], [0.25, 5.16, 13.83], [4.85, 1.45, 14.36], [3.17, 1.84, 14.43], [0.75, 1.61, 15.9], [2.42, 1.99, 15.97], [2.68, 3.5, 16.5], [3.17, 0.89, 17.06], [4.85, 1.12, 17.38], [2.42, 4.66, 17.62], [0.75, 4.89, 17.93], [0.25, 2.27, 18.49], [4.85, 3.78, 19.03], [3.17, 4.18, 19.1], [0.75, 3.91, 20.57], [2.43, 4.27, 20.66], [2.73, 0.51, 21.3], [3.18, 3.12, 21.69], [-0.0, 3.34, 22.0], [2.45, 1.71, 22.37], [0.75, 1.89, 22.54], [0.24, 4.46, 23.16], [4.78, 0.78, 23.55], [3.23, 1.33, 23.85], [4.84, 3.01, 45.21], [2.55, 0.6, 45.22], [1.27, 1.81, 44.2], [3.7, 4.42, 44.33], [0.28, 0.22, 43.38], [2.27, 3.4, 43.38], [4.79, 2.87, 42.54], [2.6, 0.75, 42.54], [1.27, 4.42, 41.66], [3.7, 1.81, 41.64], [2.62, 2.89, 40.73], [4.77, 0.73, 40.73], [2.24, 0.19, 39.97], [0.3, 3.42, 39.97], [3.7, 4.42, 38.94], [1.27, 1.81, 39.11], [2.72, 2.8, 38.08], [4.67, 0.82, 38.08], [2.36, 0.25, 37.33], [0.18, 3.37, 37.33], [3.7, 1.81, 36.4], [1.27, 4.42, 36.4], [0.21, 0.28, 35.47], [2.33, 3.34, 35.47], [4.66, 2.8, 34.73], [2.73, 0.81, 34.73], [1.27, 1.81, 33.7], [3.7, 4.42, 33.87], [0.29, 0.19, 32.83], [2.24, 3.43, 32.83], [4.78, 2.86, 32.09], [2.6, 0.76, 32.09], [1.27, 4.42, 31.16], [3.7, 1.81, 31.16], [2.58, 2.86, 30.28], [4.79, 0.77, 30.23], [2.27, 0.21, 29.49], [0.28, 3.5, 29.43], [3.78, 4.63, 28.39], [1.35, 1.88, 28.68], [2.6, 3.08, 27.61], [4.64, 1.13, 27.63], [2.37, 0.54, 26.86], [4.86, 3.75, 26.58], [3.53, 2.14, 25.9], [1.35, 4.68, 25.88], [0.5, 0.86, 25.11], [2.36, 3.58, 25.03]], "largest_force_eV_per_A": 0.075}, "run_times": ["structure search with the learned potential PET-MAD and D3 (88 atoms): 318 s on 16 vCPUs (AMD EPYC).", "r²SCAN+rVV10 potentials and edges of a bulk crystal in our DFT code, 2 runs (10 to 12 atoms): 9 to 12 s each on 16 vCPUs (AMD EPYC, Intel Xeon).", "HSE06 band edges of a bulk crystal in our DFT code, 2 runs (10 to 12 atoms): 7 to 13 s each on 16 vCPUs (AMD EPYC).", "r²SCAN+rVV10 relaxation of a slab in our DFT code, 5 runs (40 to 88 atoms): 29 to 301 s each on 16 vCPUs (AMD EPYC).", "r²SCAN+rVV10 single point of a slab in our DFT code, 5 runs (40 to 88 atoms): 11 to 206 s each on 16 vCPUs (AMD EPYC)."]}